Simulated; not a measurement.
{"series": "On Fe(110) with an adatom, one Fe atom takes one CH₃COO after another", "what_changes": "their number", "about": "These values are gathered from the members' own records, and the series may have further members that aren't given here. A pair of members is compared in the methods that have both. The methods disagree on it if two put it in opposite orders, each by more than any stated margin, and it's otherwise too close to tell if one is within that margin. Signs are counted likewise. A percentage is null where the mean size is within the margin. Agreement between methods doesn't show that they're right.", "quantities": [{"quantity": "the energy to take up the last ligand from its acid, in eV", "methods_and_checks": ["A model of a step in thermal atomic layer etching. Materials and reagents are varied systematically, so this pair needn't be a known or workable etch. Each value is the energy of its equation's right side less the left, so a large positive one is a very unfavourable step. What isn't in square brackets is a gas. Each gas is the one written molecule, though some would condense or form dimers, as those of Al and Ga do strongly. Plane-wave PAW DFT, with no zero-point terms. Learned potentials proposed the structures, r²SCAN+rVV10 converged them, and any other method is a single point on those. RPBE has no dispersion term, so can put a state that dispersion binds, as it does a large adsorbed molecule, far too high. This sort of step hasn't been checked against measurements on surfaces."], "members": [{"member": "1", "note": "[surface] + CH₃COOH → [Fe with 1 CH₃COO] + 0.5 H₂. By a learned potential, the surface with 1 CH₃COO on its Fe atom is metastable by about 0.4 eV.", "r²SCAN+rVV10": -2.13, "rev-vdW-DF2": -1.7, "RPBE": -0.92}, {"member": "2", "note": "[Fe with 1 CH₃COO] + CH₃COOH → [Fe with 2 CH₃COO] + 0.5 H₂. By a learned potential, the surface with 2 CH₃COO on its Fe atom is metastable by about 0.6 eV. Its own record lists a doubt.", "r²SCAN+rVV10": -2.11, "rev-vdW-DF2": -1.66, "RPBE": -0.79}], "agreement": {"margin": 0.03, "rev-vdW-DF2 against r²SCAN+rVV10": {"on_each_member's_sign": {"agree": 2, "disagree": 0}, "on_each_pair's_order": {"agree": 0, "disagree": 0, "too_close_to_tell": 1}, "mean_difference": 0.44, "mean_absolute_difference_as_percent_of_the_mean_size": 20.8, "mean_absolute_difference_in_changes_between_members_as_percent_of_their_mean_size": null}, "RPBE against r²SCAN+rVV10": {"on_each_member's_sign": {"agree": 2, "disagree": 0}, "on_each_pair's_order": {"agree": 0, "disagree": 0, "too_close_to_tell": 1}, "mean_difference": 1.26, "mean_absolute_difference_as_percent_of_the_mean_size": 59.7, "mean_absolute_difference_in_changes_between_members_as_percent_of_their_mean_size": null}}}, {"quantity": "the energy for the atom to leave with its ligands, in eV", "methods_and_checks": ["A model of a step in thermal atomic layer etching. Materials and reagents are varied systematically, so this pair needn't be a known or workable etch. Each value is the energy of its equation's right side less the left, so a large positive one is a very unfavourable step. What isn't in square brackets is a gas. Each gas is the one written molecule, though some would condense or form dimers, as those of Al and Ga do strongly. Plane-wave PAW DFT, with no zero-point terms. Learned potentials proposed the structures, r²SCAN+rVV10 converged them, and any other method is a single point on those. RPBE has no dispersion term, so can put a state that dispersion binds, as it does a large adsorbed molecule, far too high. This sort of step hasn't been checked against measurements on surfaces."], "members": [{"member": "1", "note": "[Fe with 1 CH₃COO] → [flat surface] + Fe(CH₃COO). By a learned potential, the surface with 1 CH₃COO on its Fe atom is metastable by about 0.4 eV.", "r²SCAN+rVV10": 4.88, "rev-vdW-DF2": 4.67, "RPBE": 3.52}]}, {"quantity": "the energy of the whole removal from this site, in eV", "methods_and_checks": ["A model of a step in thermal atomic layer etching. Materials and reagents are varied systematically, so this pair needn't be a known or workable etch. Each value is the energy of its equation's right side less the left, so a large positive one is a very unfavourable step. What isn't in square brackets is a gas. Each gas is the one written molecule, though some would condense or form dimers, as those of Al and Ga do strongly. Plane-wave PAW DFT, with no zero-point terms. Learned potentials proposed the structures, r²SCAN+rVV10 converged them, and any other method is a single point on those. RPBE has no dispersion term, so can put a state that dispersion binds, as it does a large adsorbed molecule, far too high. This sort of step hasn't been checked against measurements on surfaces."], "members": [{"member": "1", "note": "[surface] + CH₃COOH → [flat surface] + Fe(CH₃COO) + 0.5 H₂.", "r²SCAN+rVV10": 2.75, "rev-vdW-DF2": 2.98, "RPBE": 2.6}]}, {"quantity": "the energy of the whole removal from the bulk crystal, in eV", "methods_and_checks": ["A model of a step in thermal atomic layer etching. Materials and reagents are varied systematically, so this pair needn't be a known or workable etch. Each value is the energy of its equation's right side less the left, so a large positive one is a very unfavourable step. What isn't in square brackets is a gas. Each gas is the one written molecule, though some would condense or form dimers, as those of Al and Ga do strongly. Plane-wave PAW DFT, with no zero-point terms. Learned potentials proposed the structures, r²SCAN+rVV10 converged them, and any other method is a single point on those. RPBE has no dispersion term, so can put a state that dispersion binds, as it does a large adsorbed molecule, far too high. This sort of step hasn't been checked against measurements on surfaces."], "members": [{"member": "1", "note": "[Fe's share of the crystal] + CH₃COOH → Fe(CH₃COO) + 0.5 H₂.", "r²SCAN+rVV10": 3.33, "rev-vdW-DF2": 3.82, "RPBE": 3.28}]}]}